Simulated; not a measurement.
{"property": "wetting of a surface by a metal: the energies of its first pseudomorphic layers", "metal": "Al", "substrate": "Ta(100)", "series": ["Whole layers on Ta(100), by the metal", "Whole layers of Al, by the substrate"], "slab": "The slab was cut from the bulk crystal, and its lowest 2 atoms are held. Its cell has 10 atoms.", "method": "Plane-wave PAW DFT, with a dipole correction, a 15×15 k-mesh and 0.15 eV of Gaussian smearing, from which the energies are extrapolated to none. r²SCAN+rVV10 (cutoff 450 eV) chose the structures. PBEsol (420 eV), rev-vdW-DF2 (420 eV) and RPBE (420 eV) relaxed those again wherever they give a value, with no wider search. Each of these has its own lattice constant. In the DFT code each final energy had a search for lower electronic states with collinear spins, which doesn't try every magnetic order. There is no spin–orbit, zero-point or thermal term, and no vibrations were calculated. The free atom is in each method's lowest state, which needn't be the real atom's.", "search": "Each layer has one atom in the face's smallest cell. It was relaxed from each deep hollow of the best stack so far. The stacks of two and three were also built whole on the clean slab, with each layer in either of its two deepest places, and relaxed. Each method then relaxed the best again from a shifted start with no symmetry, while the other places may be saddles. The buried layer began as the first, with its atom and the substrate's top one swapped. The face's smallest cell allows nothing with a longer period, such as a slightly denser or looser layer, a dislocation, a ripple, or an alloy or antiferromagnetic order within a layer, any of which could lie lower. The clean face is unreconstructed too, which favours wetting where the real one reconstructs.", "definitions": "A layer's energy is the best stack's with it less the best without it, for each atom, over the unstrained bulk metal. If the first is negative, a whole layer is lower than large islands on this bare surface, so the metal wets it in equilibrium. If it's positive, this pseudomorphic layer alone doesn't wet.", "known_errors": "This method missed our own mark against measurements. In r²SCAN+rVV10 the first layer's sign gave the observed growth in 29 of 35 pairs, and wrongly said 'wets' in 1 and 'does not wet' in 5, while guessing that metals alone are wetted gets 29. Most of the latter misses are cobalt's. Real growth needn't be in equilibrium, and no nitride or carbide was among those pairs. On twelve of their own faces, metals' layers, which should be zero, were within 0.04 eV of it (about 1% of their cohesive energies). The smallest cell can hold a layer that isn't stable. ", "layers'_energies_over_the_bulk_metal_eV": {"layer 1": {"r²SCAN+rVV10": -1.34, "PBEsol": -1.25, "rev-vdW-DF2": -1.23, "RPBE": -1.13}, "layer 2": {"r²SCAN+rVV10": 0.25, "PBEsol": 0.21, "rev-vdW-DF2": 0.18, "RPBE": 0.21}, "layer 3": {"r²SCAN+rVV10": -0.16, "PBEsol": -0.12, "rev-vdW-DF2": -0.13, "RPBE": -0.13}}, "agreement_on_the_sign": {"layer 1": "all 4 methods agree", "layer 2": "all 4 methods agree", "layer 3": "all 4 methods agree"}, "first_layer's_change_of_the_surface_energy_J_per_m2": {"r²SCAN+rVV10": -1.98, "PBEsol": -1.86, "rev-vdW-DF2": -1.81, "RPBE": -1.63}, "first_layer's_binding_against_free_atoms_eV": {"r²SCAN+rVV10": 5.08, "PBEsol": 5.06, "rev-vdW-DF2": 4.57, "RPBE": 4.29}, "first_layer_buried_under_the_substrate's_top_layer_over_lying_on_it_eV": {"r²SCAN+rVV10": 1.51, "PBEsol": 1.45, "rev-vdW-DF2": 1.41, "RPBE": 1.31}, "free_atom's_unpaired_electrons": {"r²SCAN+rVV10": 1.0, "PBEsol": 1.0, "rev-vdW-DF2": 1.0, "RPBE": 1.0}, "bulk_metal_cohesive_energy_eV": {"r²SCAN+rVV10": 3.74, "PBEsol": 3.81, "rev-vdW-DF2": 3.35, "RPBE": 3.16}, "in_r²SCAN+rVV10": {"surface_cell_ang": [[3.294, 0.0], [0.0, 3.294]], "bulk_metal": "fcc, with a = 3.990 Å", "principal_strains_of_the_layers_percent": {"against its own fcc (100)": [16.8, 16.8], "against bcc (100) at the same volume per atom": [4.0, 4.0]}, "clean_slab": {"work_function_eV": 3.91}, "with 1 layer": {"neighbours_beneath_from_the_first_layer_up": ["4 Ta at 2.73 Å and 1 Ta at 3.01 Å, and straight above Ta at a depth of 3.01 Å"], "bader_charges_from_the_first_layer_up_e": [0.08], "Hirshfeld_moments_from_the_first_layer_up_muB": [0.0], "work_function_eV": 3.84, "atoms_ang": ["Ta 0.000 0.000 2.000", "Ta 1.647 1.647 3.647", "Ta 0.000 0.000 5.258", "Ta 1.647 1.647 6.944", "Ta 0.000 0.000 8.593", "Ta 1.647 1.647 10.233", "Ta 0.000 0.000 11.880", "Ta 1.647 1.647 13.572", "Ta 0.000 0.000 15.189", "Ta 1.647 1.647 16.782", "Al 3.294 3.294 18.202"]}, "with 2 layers": {"neighbours_beneath_from_the_first_layer_up": ["4 Ta at 2.78 Å and 1 Ta at 3.05 Å, and straight above Ta at a depth of 3.05 Å", "4 Al at 2.78 Å and 1 Ta at 3.02 Å, and straight above Ta at a depth of 3.02 Å"], "bader_charges_from_the_first_layer_up_e": [0.14, -0.03], "Hirshfeld_moments_from_the_first_layer_up_muB": [0.0, 0.0], "work_function_eV": 4.57, "atoms_ang": ["Ta 0.000 0.000 2.000", "Ta 1.647 1.647 3.647", "Ta 0.000 0.000 5.259", "Ta 1.647 1.647 6.945", "Ta 0.000 0.000 8.593", "Ta 1.647 1.647 10.238", "Ta 0.000 0.000 11.879", "Ta 1.647 1.647 13.565", "Ta 0.000 0.000 15.200", "Ta 1.647 1.647 16.743", "Al 3.294 3.294 18.255", "Al 4.941 4.941 19.766"]}, "with 3 layers": {"neighbours_beneath_from_the_first_layer_up": ["4 Ta at 2.78 Å and 1 Ta at 3.04 Å, and straight above Ta at a depth of 3.04 Å", "4 Al at 2.75 Å and 1 Ta at 2.98 Å, and straight above Ta at a depth of 2.98 Å", "4 Al at 2.78 Å and 1 Al at 2.98 Å, and straight above Al at a depth of 2.98 Å"], "bader_charges_from_the_first_layer_up_e": [0.18, 0.02, -0.1], "Hirshfeld_moments_from_the_first_layer_up_muB": [0.0, 0.0, 0.0], "work_function_eV": 4.65, "atoms_ang": ["Ta 0.000 0.000 2.000", "Ta 1.647 1.647 3.647", "Ta 0.000 0.000 5.257", "Ta 1.647 1.647 6.947", "Ta 0.000 0.000 8.597", "Ta 1.647 1.647 10.238", "Ta 0.000 0.000 11.883", "Ta 1.647 1.647 13.562", "Ta 0.000 0.000 15.194", "Ta 1.647 1.647 16.722", "Al 3.294 3.294 18.235", "Al 4.941 4.941 19.702", "Al 6.588 6.588 21.212"]}, "with the buried layer": {"top_atoms_ang": ["Ta 1.647 1.647 13.531", "Ta 0.000 0.000 15.133", "Al 1.647 1.647 16.556", "Ta 3.294 3.294 18.000"]}}, "run_times": ["r²SCAN+rVV10 relaxation of a bulk metal in the DFT code, 2 runs (1 atoms): 7 to 12 s each on 8 vCPUs (AMD EPYC).", "r²SCAN+rVV10 relaxation of a clean slab (10 atoms): 170 s on 16 vCPUs (AMD EPYC).", "r²SCAN+rVV10 relaxation of whole layers, with the search for lower states, in the DFT code, 16 runs (11 to 13 atoms): 178 to 762 s each on 8 vCPUs (AMD EPYC, Intel Xeon).", "r²SCAN+rVV10 relaxation of whole layers from a shifted start, with no symmetry, in the DFT code, 8 runs (11 to 13 atoms): 69 to 104 s each on 8 vCPUs (AMD EPYC).", "PBEsol relaxation of a bulk metal in the DFT code, 2 runs (1 atoms): 5 to 8 s each on 8 vCPUs (AMD EPYC).", "PBEsol relaxation of a clean slab (10 atoms): 13 s on 16 vCPUs (AMD EPYC).", "PBEsol relaxation of whole layers, with the search for lower states, in the DFT code, 4 runs (11 to 13 atoms): 108 to 131 s each on 8 vCPUs (AMD EPYC).", "PBEsol relaxation of whole layers from a shifted start, with no symmetry, in the DFT code, 4 runs (11 to 13 atoms): 44 to 69 s each on 8 vCPUs (AMD EPYC).", "rev-vdW-DF2 relaxation of a bulk metal in the DFT code, 2 runs (1 atoms): 6 to 11 s each on 8 vCPUs (AMD EPYC).", "rev-vdW-DF2 relaxation of a clean slab (10 atoms): 19 s on 16 vCPUs (AMD EPYC).", "rev-vdW-DF2 relaxation of whole layers, with the search for lower states, in the DFT code, 4 runs (11 to 13 atoms): 100 to 142 s each on 8 vCPUs (AMD EPYC).", "rev-vdW-DF2 relaxation of whole layers from a shifted start, with no symmetry, in the DFT code, 4 runs (11 to 13 atoms): 48 to 99 s each on 8 vCPUs (AMD EPYC).", "RPBE relaxation of a bulk metal in the DFT code, 2 runs (1 atoms): 6 to 9 s each on 8 vCPUs (AMD EPYC).", "RPBE relaxation of a clean slab (10 atoms): 15 s on 16 vCPUs (AMD EPYC).", "RPBE relaxation of whole layers, with the search for lower states, in the DFT code, 4 runs (11 to 13 atoms): 84 to 96 s each on 8 vCPUs (AMD EPYC).", "RPBE relaxation of whole layers from a shifted start, with no symmetry, in the DFT code, 4 runs (11 to 13 atoms): 64 to 94 s each on 8 vCPUs (AMD EPYC).", "r²SCAN+rVV10 single point of a clean slab, with the search for lower states, in the DFT code (10 atoms): 134 s on 16 vCPUs (AMD EPYC).", "r²SCAN+rVV10 states of a free atom in the DFT code (1 atoms): 222 s on 8 vCPUs (AMD EPYC).", "PBEsol single point of a clean slab, with the search for lower states, in the DFT code (10 atoms): 64 s on 16 vCPUs (AMD EPYC).", "PBEsol states of a free atom in the DFT code (1 atoms): 65 s on 8 vCPUs (AMD EPYC).", "rev-vdW-DF2 single point of a clean slab, with the search for lower states, in the DFT code (10 atoms): 68 s on 16 vCPUs (AMD EPYC).", "rev-vdW-DF2 states of a free atom in the DFT code (1 atoms): 147 s on 8 vCPUs (AMD EPYC).", "RPBE single point of a clean slab, with the search for lower states, in the DFT code (10 atoms): 77 s on 16 vCPUs (AMD EPYC).", "RPBE states of a free atom in the DFT code (1 atoms): 41 s on 8 vCPUs (AMD EPYC)."]}